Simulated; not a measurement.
{"formula": "Rb5GdO4", "space_group": "Pmmn", "property": "magnetic ground state among collinear orders", "method": {"name": "r²SCAN+rVV10", "program": "dft", "known_error": "On compounds whose moments are Gd's in our tests, it told rightly whether a magnet has a net moment or is an antiferromagnet in 74 of 88, and gave a net moment to 14 of the 68 antiferromagnets. Its competing phases and elements may have used any of our builds. Put on one zero, their energies agreed within 0.13 meV per atom in nine of ten, but about one magnetic run in fifty ended in another state."}, "notes": ["The moments are spins alone, and a site's is that within a sphere whose radius is about 0.4 of its atom's shortest bond.", "The gap in r²SCAN+rVV10 is typically 20 to 30% too narrow, by our tests."], "caution": "Some of these results are doubtful; see the notes after them.", "structure": {"origin_choice": 2, "cell": {"a": 8.462, "b": 8.958, "c": 6.551}, "sites": [["Rb", "2a", 0.25, 0.25, 0.1667], ["Rb", "8g", 0.0148, 0.5609, 0.2599], ["Gd", "2b", 0.25, 0.75, 0.7848], ["O", "4e", 0.25, 0.5429, 0.9642], ["O", "4f", 0.5302, 0.25, 0.3901]], "relaxed_in": "r²SCAN+rVV10", "starting_structure": "a guess, made by putting other elements into another crystal's structure, and relaxing or resizing it with learned potentials"}, "values": {"magnetic_order": "ferromagnetic", "kind_of_order_is_decided_in_this_method": false, "net_moment_μB_per_formula_unit": 7.0, "magnetisation_T": 0.33, "site_moments_μB": {"Gd": 6.81}, "list_of_orders": [{"order": "spins opposed in all of the Gd–Gd pairs at 6.55 Å and all at 6.78 Å", "energy_meV_per_magnetic_atom": -0.1}, {"order": "spins opposed in all of the Gd–Gd pairs at 6.55 Å and half at 6.78 Å", "energy_meV_per_magnetic_atom": 0.0}, {"order": "spins opposed in none of the Gd–Gd pairs at 6.55 Å and half at 6.78 Å", "energy_meV_per_magnetic_atom": 0.0}, {"order": "spins opposed in none of the Gd–Gd pairs at 6.55 Å and all at 6.78 Å", "energy_meV_per_magnetic_atom": 0.0}, {"order": "parallel spins", "energy_meV_per_magnetic_atom": 0}]}, "ground_state": {"method": "r²SCAN+rVV10", "program": "dft", "energy_above_hull_meV_per_atom": 22}, "notes_on_the_results": {"notes": ["By their coarse meshes of k-points, the list's energies can be several meV off.", "The lowest orders that were compared lie within 1 meV per magnetic atom of each other, so in this method the crystal would order only below about 10 K, if at all, unless other pairs of spins couple more strongly.", "The magnetic order is undecided, since the lowest states are too close to rank with confidence. One of them has opposed spins and no net moment, and the values are for another.", "This is the lowest state found from six collinear starts. The list's distances and energies, per Gd, are from rougher runs with fewer k-points, on the structure relaxed from parallel spins. The differences below zero are too small for those runs to tell, and the lowest had no final run. The list leaves out further states, from 0.0 up."]}}